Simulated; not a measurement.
{"series": "Selective deposition: each precursor on a layer of nPrCOOH [butanoic acid] on bare Mo(110)", "what_changes": "the precursor", "about": "These values are gathered from the members' own records, and the series may have further members that aren't given here. A pair of members is compared in the methods that have both. The methods disagree on it if two put it in opposite orders, each by more than any stated margin, and it's otherwise too close to tell if one is within that margin. Signs are counted likewise. A percentage is null where the mean size is within the margin. Agreement between methods doesn't show that they're right.", "quantities": [{"quantity": "the whole precursor's adsorption energy on the full layer, in eV", "methods_and_checks": ["Plane-wave PAW DFT on slabs in the DFT code. Learned potentials proposed the structures, r²SCAN+rVV10 converged them, and any other method is a single point on those. Energies have no zero-point terms. Each member has the fastest of its searched reactions, by transition-state theory at 250 °C and 10 Pa, so the sort can change along the series. A product can fall back until its by-product leaves, or until a further step uses it up, which is assumed to take a second. An H atom that splits off an arriving molecule on a metal is assumed not to return. The layer is one packing in a small periodic cell, on an ideal slab, and a missing molecule repeats in every cell. A real layer has a range of gaps, and boundaries and dirt, and can spread aside to make room. A co-reactant can also change it, as by hydrolysing a silane's remaining ligands. So these numbers don't say whether a real film grows. No barrier in a layer has been checked against a measurement. Forty cases on layers were searched again, from another seed and with twice the effort. In r²SCAN+rVV10, 76 bound states moved by 0.06 eV on average (5% of the binding), and three were lower by 0.2 to 0.9 eV. 126 reactions' tops moved by 0.15 eV (13% of their mean distance from the gas's level): 12 were lower by 0.2 to 1.3 eV, and 14 higher by 0.2 to 1.0. So the fastest rate at 250 °C moved over a hundredfold on 17 of 75 faces. Both searches share their potentials and their rules for sites, and can miss the same path. These are calculated steps on ideal slabs, and no forecast of whether or where a film grows, even where the methods agree. A rule that we built on such steps called 22 of 50 published cases of selective deposition rightly (44%), where always saying “no selectivity” gets 25."], "members": [{"member": "Mo(CO)₆ [hexacarbonylmolybdenum]", "r²SCAN+rVV10": -0.49, "rev-vdW-DF2": -0.38, "optB88-vdW": -0.62}, {"member": "MoCl₅ [molybdenum pentachloride]", "note": "It's held by a transfer of charge, with no bond, and so this depends on its coverage.", "r²SCAN+rVV10": -1.31, "rev-vdW-DF2": -1.0, "optB88-vdW": -1.27}, {"member": "MoO₂Cl₂ [dichlorodioxomolybdenum]", "note": "It binds more strongly beyond a barrier to its entry.", "r²SCAN+rVV10": -1.42, "rev-vdW-DF2": -0.89, "optB88-vdW": -1.16}], "agreement": {"margin": 0.1, "all methods": {"on_each_member's_sign": {"agree": 3, "disagree": 0}, "on_each_pair's_order": {"agree": 2, "disagree": 1}}, "rev-vdW-DF2 against r²SCAN+rVV10": {"on_each_member's_sign": {"agree": 3, "disagree": 0}, "on_each_pair's_order": {"agree": 2, "disagree": 1}, "mean_difference": 0.317, "mean_absolute_difference_as_percent_of_the_mean_size": 29.5, "mean_absolute_difference_in_changes_between_members_as_percent_of_their_mean_size": 45.2}, "optB88-vdW against r²SCAN+rVV10": {"on_each_member's_sign": {"agree": 3, "disagree": 0}, "on_each_pair's_order": {"agree": 2, "disagree": 1}, "mean_difference": 0.0567, "mean_absolute_difference_as_percent_of_the_mean_size": 13.4, "mean_absolute_difference_in_changes_between_members_as_percent_of_their_mean_size": 41.9}}}, {"quantity": "the energy of the fastest reaction's top on the full layer, from the reactants, in eV", "methods_and_checks": ["Plane-wave PAW DFT on slabs in the DFT code. Learned potentials proposed the structures, r²SCAN+rVV10 converged them, and any other method is a single point on those. Energies have no zero-point terms. Each member has the fastest of its searched reactions, by transition-state theory at 250 °C and 10 Pa, so the sort can change along the series. A product can fall back until its by-product leaves, or until a further step uses it up, which is assumed to take a second. An H atom that splits off an arriving molecule on a metal is assumed not to return. The layer is one packing in a small periodic cell, on an ideal slab, and a missing molecule repeats in every cell. A real layer has a range of gaps, and boundaries and dirt, and can spread aside to make room. A co-reactant can also change it, as by hydrolysing a silane's remaining ligands. So these numbers don't say whether a real film grows. No barrier in a layer has been checked against a measurement. Forty cases on layers were searched again, from another seed and with twice the effort. In r²SCAN+rVV10, 76 bound states moved by 0.06 eV on average (5% of the binding), and three were lower by 0.2 to 0.9 eV. 126 reactions' tops moved by 0.15 eV (13% of their mean distance from the gas's level): 12 were lower by 0.2 to 1.3 eV, and 14 higher by 0.2 to 1.0. So the fastest rate at 250 °C moved over a hundredfold on 17 of 75 faces. Both searches share their potentials and their rules for sites, and can miss the same path. These are calculated steps on ideal slabs, and no forecast of whether or where a film grows, even where the methods agree. A rule that we built on such steps called 22 of 50 published cases of selective deposition rightly (44%), where always saying “no selectivity” gets 25."], "members": [{"member": "Mo(CO)₆ [hexacarbonylmolybdenum]", "note": "[O]* + Mo(CO)₆ → [O]Mo(CO)₅* + CO, where the inhibitor's group is in square brackets.", "r²SCAN+rVV10": 1.16, "rev-vdW-DF2": 1.6, "optB88-vdW": 1.34}, {"member": "MoCl₅ [molybdenum pentachloride]", "note": "[O]* + MoCl₅ → Cl* + [O]MoCl₄, where the inhibitor's group is in square brackets.", "r²SCAN+rVV10": -0.7, "rev-vdW-DF2": -0.11, "optB88-vdW": -0.44}, {"member": "MoO₂Cl₂ [dichlorodioxomolybdenum]", "note": "[O]* + MoO₂Cl₂ → Cl* + [O]MoO₂Cl*, where the inhibitor's group is in square brackets.", "r²SCAN+rVV10": -0.75, "rev-vdW-DF2": -0.27, "optB88-vdW": -0.53}], "agreement": {"margin": 0.1, "all methods": {"on_each_member's_sign": {"agree": 3, "disagree": 0}, "on_each_pair's_order": {"agree": 2, "disagree": 0, "too_close_to_tell": 1}}, "rev-vdW-DF2 against r²SCAN+rVV10": {"on_each_member's_sign": {"agree": 3, "disagree": 0}, "on_each_pair's_order": {"agree": 2, "disagree": 0, "too_close_to_tell": 1}, "mean_difference": 0.503, "mean_absolute_difference_as_percent_of_the_mean_size": 57.9, "mean_absolute_difference_in_changes_between_members_as_percent_of_their_mean_size": 7.9}, "optB88-vdW against r²SCAN+rVV10": {"on_each_member's_sign": {"agree": 3, "disagree": 0}, "on_each_pair's_order": {"agree": 2, "disagree": 0, "too_close_to_tell": 1}, "mean_difference": 0.22, "mean_absolute_difference_as_percent_of_the_mean_size": 25.3, "mean_absolute_difference_in_changes_between_members_as_percent_of_their_mean_size": 4.2}}}, {"quantity": "the whole precursor's adsorption energy on the layer with one molecule missing, in eV", "methods_and_checks": ["Plane-wave PAW DFT on slabs in the DFT code. Learned potentials proposed the structures, r²SCAN+rVV10 converged them, and any other method is a single point on those. Energies have no zero-point terms. Each member has the fastest of its searched reactions, by transition-state theory at 250 °C and 10 Pa, so the sort can change along the series. A product can fall back until its by-product leaves, or until a further step uses it up, which is assumed to take a second. An H atom that splits off an arriving molecule on a metal is assumed not to return. The layer is one packing in a small periodic cell, on an ideal slab, and a missing molecule repeats in every cell. A real layer has a range of gaps, and boundaries and dirt, and can spread aside to make room. A co-reactant can also change it, as by hydrolysing a silane's remaining ligands. So these numbers don't say whether a real film grows. No barrier in a layer has been checked against a measurement. Forty cases on layers were searched again, from another seed and with twice the effort. In r²SCAN+rVV10, 76 bound states moved by 0.06 eV on average (5% of the binding), and three were lower by 0.2 to 0.9 eV. 126 reactions' tops moved by 0.15 eV (13% of their mean distance from the gas's level): 12 were lower by 0.2 to 1.3 eV, and 14 higher by 0.2 to 1.0. So the fastest rate at 250 °C moved over a hundredfold on 17 of 75 faces. Both searches share their potentials and their rules for sites, and can miss the same path. These are calculated steps on ideal slabs, and no forecast of whether or where a film grows, even where the methods agree. A rule that we built on such steps called 22 of 50 published cases of selective deposition rightly (44%), where always saying “no selectivity” gets 25."], "members": [{"member": "Mo(CO)₆ [hexacarbonylmolybdenum]", "note": "It binds more strongly beyond a barrier to its entry.", "r²SCAN+rVV10": -0.93, "rev-vdW-DF2": -0.55, "optB88-vdW": -0.73}, {"member": "MoCl₅ [molybdenum pentachloride]", "note": "No sound bound state of the whole precursor was found, but a pose reacted as DFT relaxed it."}, {"member": "MoO₂Cl₂ [dichlorodioxomolybdenum]", "r²SCAN+rVV10": -2.78, "rev-vdW-DF2": -2.35, "optB88-vdW": -2.53}], "agreement": {"margin": 0.1, "all methods": {"on_each_member's_sign": {"agree": 2, "disagree": 0}, "on_each_pair's_order": {"agree": 1, "disagree": 0}}, "rev-vdW-DF2 against r²SCAN+rVV10": {"on_each_member's_sign": {"agree": 2, "disagree": 0}, "on_each_pair's_order": {"agree": 1, "disagree": 0}, "mean_difference": 0.405, "mean_absolute_difference_as_percent_of_the_mean_size": 21.8, "mean_absolute_difference_in_changes_between_members_as_percent_of_their_mean_size": 2.7}, "optB88-vdW against r²SCAN+rVV10": {"on_each_member's_sign": {"agree": 2, "disagree": 0}, "on_each_pair's_order": {"agree": 1, "disagree": 0}, "mean_difference": 0.225, "mean_absolute_difference_as_percent_of_the_mean_size": 12.1, "mean_absolute_difference_in_changes_between_members_as_percent_of_their_mean_size": 2.7}}}, {"quantity": "the energy of the fastest reaction's top on the layer with one molecule missing, from the reactants, in eV", "methods_and_checks": ["Plane-wave PAW DFT on slabs in the DFT code. Learned potentials proposed the structures, r²SCAN+rVV10 converged them, and any other method is a single point on those. Energies have no zero-point terms. Each member has the fastest of its searched reactions, by transition-state theory at 250 °C and 10 Pa, so the sort can change along the series. A product can fall back until its by-product leaves, or until a further step uses it up, which is assumed to take a second. An H atom that splits off an arriving molecule on a metal is assumed not to return. The layer is one packing in a small periodic cell, on an ideal slab, and a missing molecule repeats in every cell. A real layer has a range of gaps, and boundaries and dirt, and can spread aside to make room. A co-reactant can also change it, as by hydrolysing a silane's remaining ligands. So these numbers don't say whether a real film grows. No barrier in a layer has been checked against a measurement. Forty cases on layers were searched again, from another seed and with twice the effort. In r²SCAN+rVV10, 76 bound states moved by 0.06 eV on average (5% of the binding), and three were lower by 0.2 to 0.9 eV. 126 reactions' tops moved by 0.15 eV (13% of their mean distance from the gas's level): 12 were lower by 0.2 to 1.3 eV, and 14 higher by 0.2 to 1.0. So the fastest rate at 250 °C moved over a hundredfold on 17 of 75 faces. Both searches share their potentials and their rules for sites, and can miss the same path. These are calculated steps on ideal slabs, and no forecast of whether or where a film grows, even where the methods agree. A rule that we built on such steps called 22 of 50 published cases of selective deposition rightly (44%), where always saying “no selectivity” gets 25."], "members": [{"member": "Mo(CO)₆ [hexacarbonylmolybdenum]", "note": "Mo(CO)₆ → Mo(CO)₅* + CO*. Its top is a constrained structure, and no saddle.", "r²SCAN+rVV10": -0.96, "rev-vdW-DF2": -0.47, "optB88-vdW": -0.52}, {"member": "MoCl₅ [molybdenum pentachloride]", "note": "MoCl₅ → MoCl₄* + Cl*. Somewhere on its path other bonds changed too, or an inhibitor was pushed up.", "r²SCAN+rVV10": -3.19, "rev-vdW-DF2": -2.51, "optB88-vdW": -2.65}, {"member": "MoO₂Cl₂ [dichlorodioxomolybdenum]", "note": "MoO₂Cl₂ → MoO₂Cl* + Cl*. It's taken to have no barrier, which DFT didn't test."}], "agreement": {"margin": 0.1, "all methods": {"on_each_member's_sign": {"agree": 2, "disagree": 0}, "on_each_pair's_order": {"agree": 1, "disagree": 0}}, "rev-vdW-DF2 against r²SCAN+rVV10": {"on_each_member's_sign": {"agree": 2, "disagree": 0}, "on_each_pair's_order": {"agree": 1, "disagree": 0}, "mean_difference": 0.585, "mean_absolute_difference_as_percent_of_the_mean_size": 28.2, "mean_absolute_difference_in_changes_between_members_as_percent_of_their_mean_size": 8.5}, "optB88-vdW against r²SCAN+rVV10": {"on_each_member's_sign": {"agree": 2, "disagree": 0}, "on_each_pair's_order": {"agree": 1, "disagree": 0}, "mean_difference": 0.49, "mean_absolute_difference_as_percent_of_the_mean_size": 23.6, "mean_absolute_difference_in_changes_between_members_as_percent_of_their_mean_size": 4.5}}}]}